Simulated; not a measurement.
{"material": "amorphous Si₅₃Sr₄₂La₅ oxide", "family": "silicate, aluminate and oxynitride glasses", "design": {"Al": 0, "Mg": 0, "Sr": 42, "La": 5, "Y": 0, "Sc": 0, "Ta": 0, "Ti": 0, "nitrogen": 0}, "nominal_atomic_percent": {"Si": 20.74, "Sr": 16.44, "La": 1.96, "O": 60.86}, "method": "One small cell of this glass, which a learned potential quenched from the melt. r²SCAN in the DFT code relaxed the atoms without spin, in a cell whose volume the potential had set, and HSE06 was run on the result. A gap lies between a cell's highest filled and lowest empty levels at Γ, so tail and defect states count. The formation energy is from the elements' crystals and O₂ and N₂ molecules, with no correction. The quench is many orders of magnitude faster than any real melt's, and the glass has no hydrogen or pores, so a deposited film may be denser or lighter. This composition may crystallise or unmix when it is really melted.", "check_against_measurements": "None of these values has been checked against measurements.", "atoms_in_the_cell": {"La": 2, "O": 50, "Si": 17, "Sr": 13}, "shows_crystalline_order": false, "formation_energy_ev_per_atom": -3.175, "r2scan_gap_ev": 4.526, "hse06_gap_ev": 5.588, "relaxation": {"converged": true, "steps": 7, "energy_change_ev": -0.087, "largest_force_left_ev_per_angstrom": 0.041}, "structure_from_the_learned_potential": {"cubic_cell_side_angstrom": 10.747, "positions_angstrom": {"La": [[3.93, 10.663, 8.722], [8.285, 1.329, 6.289]], "O": [[3.591, 6.912, 2.49], [6.787, 7.192, 2.488], [3.231, 9.473, 6.795], [3.346, 6.46, 8.615], [5.141, 8.323, 8.878], [9.196, 8.425, 1.987], [5.662, 8.756, 4.252], [6.343, 9.716, 6.631], [5.364, 2.789, 9.998], [9.283, 10.298, 7.467], [7.703, 10.542, 4.425], [10.177, 1.809, 4.903], [7.082, 8.98, 0.585], [1.355, 1.99, 3.042], [1.725, 4.464, 6.772], [10.704, 2.521, 9.612], [0.685, 9.404, 6.257], [2.389, 1.453, 10.045], [0.032, 6.257, 5.813], [5.963, 0.263, 9.754], [3.095, 0.163, 2.235], [4.714, 3.377, 5.099], [10.604, 6.219, 10.402], [0.513, 10.168, 2.881], [5.846, 5.155, 6.769], [5.036, 4.578, 1.978], [8.826, 4.311, 10.038], [5.231, 0.662, 4.916], [0.96, 7.009, 2.785], [8.616, 6.623, 8.615], [0.905, 0.418, 8.263], [6.255, 2.171, 6.867], [6.953, 1.746, 1.101], [2.473, 5.873, 4.69], [2.529, 8.423, 4.466], [9.291, 3.23, 7.544], [4.666, 6.62, 0.207], [8.124, 6.406, 0.547], [3.091, 8.66, 10.38], [2.161, 0.249, 4.786], [0.005, 0.192, 0.086], [8.008, 1.891, 9.427], [0.602, 4.09, 4.309], [9.715, 3.017, 2.492], [0.219, 8.667, 8.826], [3.708, 1.752, 6.975], [5.443, 6.118, 4.472], [7.234, 4.162, 4.609], [7.829, 7.291, 4.983], [2.718, 4.837, 0.895]], "Si": [[1.779, 0.367, 3.137], [6.522, 7.31, 4.078], [10.726, 2.68, 3.682], [6.276, 10.104, 5.077], [4.96, 1.939, 5.938], [4.019, 5.661, 1.406], [4.015, 7.481, 9.697], [2.354, 7.049, 3.565], [6.546, 1.704, 10.269], [7.849, 7.824, 1.372], [0.031, 9.818, 7.763], [5.812, 4.635, 5.216], [1.171, 5.173, 5.427], [9.195, 2.984, 9.138], [9.051, 5.966, 10.003], [0.82, 1.117, 9.828], [2.199, 9.576, 5.587]], "Sr": [[1.331, 2.13, 6.496], [4.747, 9.13, 1.602], [8.463, 5.412, 6.488], [7.342, 4.023, 2.087], [3.741, 2.47, 1.211], [0.699, 8.664, 0.667], [4.281, 4.047, 8.254], [4.722, 7.515, 6.612], [8.931, 0.32, 1.862], [10.01, 8.335, 4.302], [0.479, 4.889, 1.546], [0.954, 6.486, 8.237], [7.464, 9.095, 8.846]]}}, "structure_relaxed_by_dft": {"cubic_cell_side_angstrom": 10.747, "positions_angstrom": {"La": [[3.931, 10.674, 8.708], [8.33, 1.287, 6.351]], "O": [[3.576, 6.934, 2.477], [6.767, 7.238, 2.496], [3.227, 9.45, 6.767], [3.333, 6.474, 8.629], [5.138, 8.322, 8.86], [9.196, 8.409, 2.008], [5.659, 8.768, 4.281], [6.334, 9.787, 6.646], [5.363, 2.786, 9.995], [9.275, 10.224, 7.538], [7.66, 10.599, 4.423], [10.176, 1.786, 4.908], [7.102, 8.971, 0.574], [1.337, 1.975, 3.021], [1.766, 4.447, 6.759], [10.682, 2.529, 9.686], [0.672, 9.453, 6.239], [2.373, 1.437, 10.08], [0.06, 6.238, 5.812], [5.952, 0.261, 9.756], [3.085, 0.151, 2.205], [4.726, 3.388, 5.06], [10.585, 6.229, 10.429], [0.503, 10.156, 2.878], [5.848, 5.158, 6.743], [5.059, 4.61, 1.967], [8.813, 4.309, 10.081], [5.169, 0.657, 4.879], [0.947, 6.975, 2.766], [8.619, 6.61, 8.639], [0.878, 0.455, 8.261], [6.303, 2.175, 6.767], [6.936, 1.724, 1.103], [2.477, 5.838, 4.652], [2.447, 8.393, 4.466], [9.311, 3.257, 7.585], [4.658, 6.627, 0.198], [8.115, 6.398, 0.576], [3.117, 8.689, 10.384], [2.185, 0.237, 4.76], [10.729, 0.173, 0.078], [7.994, 1.906, 9.426], [0.593, 4.069, 4.328], [9.701, 3.022, 2.502], [0.349, 8.656, 8.809], [3.748, 1.773, 6.959], [5.438, 6.147, 4.485], [7.24, 4.214, 4.58], [7.832, 7.307, 4.978], [2.726, 4.841, 0.913]], "Si": [[1.778, 0.354, 3.117], [6.518, 7.324, 4.09], [10.717, 2.67, 3.687], [6.247, 10.14, 5.08], [4.978, 1.951, 5.893], [4.024, 5.676, 1.401], [4.01, 7.503, 9.694], [2.336, 7.026, 3.549], [6.536, 1.7, 10.273], [7.847, 7.82, 1.386], [0.061, 9.813, 7.779], [5.818, 4.647, 5.192], [1.195, 5.154, 5.426], [9.189, 2.995, 9.169], [9.037, 5.961, 10.032], [0.801, 1.12, 9.847], [2.188, 9.573, 5.575]], "Sr": [[1.382, 2.113, 6.457], [4.777, 9.143, 1.614], [8.464, 5.398, 6.478], [7.348, 4.015, 2.062], [3.759, 2.494, 1.245], [0.717, 8.664, 0.659], [4.31, 4.062, 8.256], [4.712, 7.499, 6.62], [8.919, 0.303, 1.898], [10.027, 8.311, 4.294], [0.474, 4.861, 1.525], [0.929, 6.437, 8.245], [7.442, 9.085, 8.843]]}}, "run_times": ["a learned potential's quench at 7 K/ps in LAMMPS, 4 melts to a run, 4 runs (399 to 401 atoms): 3,551 to 4,432 s each on 4 vCPUs (AMD EPYC).", "a learned potential's quench of 6 small cells in LAMMPS (79 atoms): 444 s on 4 vCPUs (AMD EPYC).", "r²SCAN relaxation, 6 runs (79 to 82 atoms): 25 to 67 s each on 16 vCPUs (AMD EPYC, Intel Xeon).", "r²SCAN single point, 6 runs (79 to 82 atoms): 8 to 14 s each on 16 vCPUs (AMD EPYC, Intel Xeon).", "HSE06 single point, 6 runs (79 to 82 atoms): 13 to 21 s each on 16 vCPUs (AMD EPYC)."]}